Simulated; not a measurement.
{"material": "R-3m Ti₅Al₂C₃(0001) on F-43m AlSb(110)", "family": "metals on semiconductors and insulators", "design": {"substrate": "AlSb", "film": "Ti5Al2C3", "fit": 1}, "method": "One abrupt interface between two stoichiometric slabs in vacuum, at 0 K, with the film strained to the substrate. Indices are on the axes of each space group's standard setting. Each crystal was relaxed beforehand in r²SCAN+rVV10 in VASP. The learned potential PET-MAD ranked its faces and endings, and with D3 chose the arrangement, and but for magnetic metals and some other magnets set the film's thinning and inner displacements and each slab's far face, which DFT holds as they are. r²SCAN+rVV10 in our DFT code (PAW, 480 eV, dipole correction) relaxed up to 6 Å on each side of the interface, and the same atoms of each slab alone, for up to three pairs of endings. The values are those of the pair with the highest work of separation less the cost of its two cuts, which is the potential's less what the bare slabs gain in DFT. Band edges are those of the unstrained bulk crystals in HSE06, plus any spin–orbit shift from r²SCAN in VASP, lined up by the atoms' potentials in each slab's middle, and followed to the interface along any field there.", "check_against_measurements": {"summary": "The barriers were compared with published measurements on 249 pairs, whatever face was measured and with a pair's two barriers related by its measured gap, and were 0.45 eV off for electrons and 0.53 for holes (root mean square), with the largest misses on wide gaps. Their differences between two substrates under one metal beat predicting none, though for electrons only narrowly without the gaps of over 5 eV, but those between two metals on one substrate didn't: they were 0.44 eV off against 0.38, though 70% of those measured at 0.2 eV or more had the right sign. The works were compared with those of 62 pairs, mostly from liquid drops on ceramics or glass and then raised by 28% (the median by which the solid metals' calculated surface energies exceed their liquids' measured surface tensions), and were 0.76 J/m² too high on average, most of all on nitrides, SiC and diamond, and their differences were worse than predicting none (1.04 against 0.54 J/m²). The dipole is unchecked. Where two metals' barriers were calculated to differ by 0.65 eV or more, the measured difference was typically a third of that, so a ranking of metals is the calculation's, and may not hold in real contacts. The 25 electron barriers that were calculated at 0.6 eV or less, with 1.5 eV or more for holes, were 0.5 eV too low on average. About a fifth of the library was added after this comparison: most of its magnets, ordered alloys and semimetals, every crystal of over 24 atoms, and those with Pr, Nd or a noble gas. Eleven electron barriers with those metals, seven of them Cr's, were then 0.77 eV off, or 0.43 without Cr on BN, which was 2.2 eV too low. Three more were stopped unfinished.", "properties": {"electron barrier": {"bar": "missed, with an error in a change of substrate of 0.63 eV, against a bar of 0.40 and 1.31 for predicting no change", "least_change_taken_as_resolved": "0.65 eV"}, "hole barrier": {"bar": "missed, with an error in a change of substrate of 0.80 eV, against a bar of 0.40 and 1.71 for predicting no change", "least_change_taken_as_resolved": "0.8 eV"}}, "failed": {"a barrier's change between two metals on one substrate": "an error of 0.44 eV, against a bar of 0.40 and 0.38 for predicting no change", "work of separation": "an error in a change of 1.04 J/m², against a bar of 0.45 and 0.54 for predicting no change"}}, "known_limit": "Against measurements of liquid metals on crystals with a gap, this method's works of separation did worse than predicting no change. They are those of ideal, clean faces, and can be many times the measured ones, above all on diamond, SiC and nitrides. Our DFT code often warns that a k-mesh, which is shifted off Γ, lacks the crystal's symmetry. For 107 bulk crystals with that warning, the HSE06 gaps were within 0.1 eV of VASP's. Its effect on the slabs is untested.", "warnings": ["Nothing tests how far the two crystals would react in time, or whether this interface could be grown. Other faces, endings or oxygen contents can give very different values."], "caution": "Some of these results are doubtful; see the notes after them.", "substrate": {"formula": "AlSb", "space_group": "F-43m", "lattice_lengths_A": [6.165, 6.165, 6.165], "face": "(110)", "cells_in_the_ending": 1, "outer_planes_before_relaxing": "AlSb, AlSb at 2.2 Å", "on_the_relaxed_bare_face": "each element's outermost atom lies at a depth of 0.0 Å for Sb and 0.8 Å for Al", "hse06_gap_eV": 1.55, "r2scan_rvv10_gap_without_spin_orbit_coupling_eV": 1.45, "spin_orbit_coupling_included": true, "bare_ionisation_energy_eV": 5.07, "bare_electron_affinity_eV": 3.51}, "film": {"formula": "Ti5Al2C3", "space_group": "R-3m", "lattice_lengths_A": [3.061, 3.061, 48.44], "face": "(0001)", "cells_in_the_ending": 1, "outer_planes_before_relaxing": "Ti, C at 1.1 Å, Ti at 2.4 Å", "on_the_relaxed_bare_face": "each element's outermost atom lies at a depth of 0.0 Å for Ti, 1.0 Å for C and 6.9 Å for Al", "note": "The lattice lengths are the unstrained crystal's, and the bare levels the strained film's.", "bare_work_function_eV": 4.74}, "fit": "16 cells of Ti₅Al₂C₃(0001) on 5 of AlSb(110), with [1-210] along [001], in 134.4 Å² and 270 atoms; the film is strained by +2.8% and +0.7% in the plane and −0.9% along its normal", "values": {"electron_barrier_eV": 0.82, "hole_barrier_eV": 0.74, "work_of_separation_J_per_m2": 2.59, "shortest_distance_across_A": 2.65, "interface_dipole_eV": 0.41}, "standard_errors": {}, "definitions": {"electron_barrier_eV": "The substrate's conduction edge less the Fermi level.", "hole_barrier_eV": "The Fermi level less the substrate's valence edge.", "work_of_separation_J_per_m2": "The energy to part the interface into two relaxed slabs, with the film still strained.", "shortest_distance_across_A": "The shortest distance between an atom of the substrate and one of the film.", "interface_dipole_eV": "How far joining raises the film's levels against the substrate's, from where a common vacuum level puts them."}, "search": ["the learned potential PET-MAD, with D3's dispersion, relaxed 30 placings of 3 pairs of endings, and has a work of separation of 2.74 J/m² for this one", "AlSb ends, before relaxing and in one cell of its face, in AlSb, AlSb at 2.2 Å", "Ti₅Al₂C₃ ends, before relaxing and in one cell of its face, in Ti, C at 1.1 Å, Ti at 2.4 Å"], "other_endings": ["in the same DFT with Ti₅Al₂C₃ ending in Al, Ti at 2.3 Å, which ranks 1.36 J/m² behind: electron barrier 0.77 eV, hole barrier 0.79 eV, dipole +0.11 eV and work of separation 1.28 J/m², with a bare work function of 4.39 eV for Ti₅Al₂C₃ and Al–Al nearest across (its joined cell's furthest atom, of Al, moved 0.53 Å)", "in the same DFT with Ti₅Al₂C₃ ending in Al, Ti at 2.3 Å, which ranks 1.38 J/m² behind: electron barrier 0.74 eV, hole barrier 0.81 eV, dipole +0.09 eV and work of separation 1.22 J/m², with a bare work function of 4.34 eV for Ti₅Al₂C₃ and Al–Al nearest across (its joined cell's furthest atom, of Al, moved 0.54 Å)"], "bonding": "shortest distance across 2.65 Å (Ti–Sb, the film's atom first); contacts within 1.17 times their covalent radii and 0.7 Å of both atoms' shortest: Ti–Sb 11.2 per nm² at 2.65–3.27 Å, Ti–Al 9.7 per nm² at 2.65–3.26 Å", "structure": {"cell_A": [[0.0, 6.165, 0.0], [-21.797, 0.0, 0.0], [0.0, 0.0, 51.2]], "symbols": "Al Sb Al Sb Al Sb Al Sb Al Sb Al Sb Al Sb Al Sb Al Sb Al Sb Al Sb Al Sb Al Sb Al Sb Al Sb Al Sb Al Sb Al Sb Al Sb Al Sb Al Sb Al Sb Al Sb Al Sb Al Sb Al Sb Al Sb Al Sb Al Sb Al Sb Al Sb Al Sb Al Sb Al Sb Al Sb Al Sb Al Sb Al Sb Al Sb Al Sb Al Sb Al Sb Al Sb Al Sb Al Sb Al Sb Al Sb Al Sb Al Sb Al Sb Al Sb Al Sb Al Sb Al Sb Al Sb Al Ti C Ti Al Ti C Ti C Ti Al Ti C Ti Al Ti C Ti C Ti Al Ti C Ti Al Ti C Ti C Ti Al Ti C Ti Al Ti C Ti C Ti Al Ti C Ti Al Ti C Ti C Ti Al Ti C Ti Al Ti C Ti C Ti Al Ti C Ti Al Ti C Ti C Ti Al Ti C Ti Al Ti C Ti C Ti Al Ti C Ti Al Ti C Ti C Ti Al Ti C Ti Al Ti C Ti C Ti Al Ti C Ti Al Ti C Ti C Ti Al Ti C Ti Al Ti C Ti C Ti Al Ti C Ti Al Ti C Ti C Ti Al Ti C Ti Al Ti C Ti C Ti Al Ti C Ti Al Ti C Ti C Ti Al Ti C Ti Al Ti C Ti C Ti", "substrate_atoms": 110, "positions_from_the_learned_potential_A": [[-17.44, 0.49, 7.4], [-15.26, 1.73, 6.59], [-15.26, 3.06, 8.92], [-17.44, 4.61, 9.06], [-17.44, 0.02, 11.22], [-15.26, 1.57, 11.17], [-15.26, 3.08, 13.37], [-17.44, 4.62, 13.37], [-17.44, 0.0, 15.55], [-15.26, 1.54, 15.55], [-15.26, 3.08, 17.73], [-17.44, 4.62, 17.73], [-17.44, 0.0, 19.91], [-15.26, 1.54, 19.91], [-15.26, 3.08, 22.09], [-17.44, 4.62, 22.09], [-17.46, 6.11, 24.32], [-15.3, 1.53, 24.31], [-15.31, 3.08, 26.5], [-17.54, 4.59, 26.58], [-17.59, 6.16, 28.76], [-15.12, 1.49, 28.67], [-13.08, 0.49, 7.4], [-10.9, 1.73, 6.59], [-10.9, 3.06, 8.92], [-13.08, 4.61, 9.06], [-13.08, 0.02, 11.22], [-10.9, 1.57, 11.17], [-10.9, 3.08, 13.37], [-13.08, 4.62, 13.37], [-13.08, 0.0, 15.55], [-10.9, 1.54, 15.55], [-10.9, 3.08, 17.73], [-13.08, 4.62, 17.73], [-13.08, 0.0, 19.91], [-10.9, 1.54, 19.91], [-10.9, 3.08, 22.09], [-13.08, 4.62, 22.09], [-13.11, 6.16, 24.27], [-10.9, 1.5, 24.26], [-10.85, 3.11, 26.36], [-13.07, 4.57, 26.44], [-12.81, 5.93, 28.69], [-10.83, 1.65, 28.6], [-8.73, 0.49, 7.4], [-6.54, 1.73, 6.59], [-6.54, 3.06, 8.92], [-8.72, 4.61, 9.06], [-8.72, 0.02, 11.22], [-6.54, 1.57, 11.17], [-6.54, 3.08, 13.37], [-8.72, 4.62, 13.37], [-8.72, 0.0, 15.55], [-6.54, 1.54, 15.55], [-6.54, 3.08, 17.73], [-8.72, 4.62, 17.73], [-8.72, 0.0, 19.91], [-6.54, 1.54, 19.91], [-6.54, 3.08, 22.09], [-8.72, 4.62, 22.09], [-8.72, 6.13, 24.27], [-6.59, 1.54, 24.25], [-6.47, 3.04, 26.41], [-8.63, 4.61, 26.47], [-8.62, 6.05, 28.71], [-6.28, 1.63, 28.68], [-4.37, 0.49, 7.4], [-2.18, 1.73, 6.59], [-2.18, 3.06, 8.92], [-4.36, 4.61, 9.06], [-4.36, 0.02, 11.22], [-2.18, 1.57, 11.17], [-2.18, 3.08, 13.37], [-4.36, 4.62, 13.37], [-4.36, 0.0, 15.55], [-2.18, 1.54, 15.55], [-2.18, 3.08, 17.73], [-4.36, 4.62, 17.73], [-4.36, 0.0, 19.91], [-2.18, 1.54, 19.91], [-2.18, 3.08, 22.09], [-4.36, 4.62, 22.09], [-4.41, 0.06, 24.19], [-2.17, 1.47, 24.2], [-2.15, 3.23, 26.12], [-4.38, 4.63, 26.27], [-3.78, 5.05, 28.79], [-1.96, 2.66, 28.71], [-0.01, 0.49, 7.4], [-19.62, 1.73, 6.59], [-19.62, 3.06, 8.92], [-21.8, 4.61, 9.06], [-0.0, 0.02, 11.22], [-19.62, 1.57, 11.17], [-19.62, 3.08, 13.37], [-21.8, 4.62, 13.37], [0.0, 0.0, 15.55], [-19.62, 1.54, 15.55], [-19.62, 3.08, 17.73], [0.0, 4.62, 17.73], [-21.8, 0.0, 19.91], [-19.62, 1.54, 19.91], [-19.62, 3.08, 22.09], [-21.8, 4.62, 22.09], [-21.72, 0.09, 24.16], [-19.56, 1.6, 24.3], [-19.78, 3.09, 26.51], [-0.03, 4.77, 26.31], [-0.89, 5.45, 28.75], [-20.09, 1.46, 28.66], [-0.44, 1.38, 44.61], [-1.37, 6.0, 42.4], [-21.35, 6.0, 41.26], [-0.46, 1.38, 40.13], [-1.38, 6.0, 37.89], [-0.47, 1.38, 35.62], [-21.35, 6.0, 34.56], [-1.38, 6.0, 33.29], [-0.46, 1.39, 31.96], [-21.33, 6.03, 30.99], [-19.52, 6.0, 44.61], [-20.44, 4.46, 42.4], [-18.63, 4.46, 41.26], [-19.54, 6.0, 40.13], [-20.45, 4.46, 37.89], [-19.54, 6.0, 35.62], [-18.63, 4.46, 34.57], [-20.45, 4.45, 33.27], [-19.51, 5.99, 32.0], [-18.58, 4.48, 30.97], [-0.44, 4.46, 44.61], [-1.37, 2.92, 42.4], [-21.35, 2.92, 41.26], [-0.46, 4.46, 40.13], [-1.38, 2.92, 37.89], [-0.47, 4.46, 35.62], [-21.36, 2.92, 34.56], [-1.37, 2.92, 33.27], [-0.45, 4.46, 32.01], [-21.38, 2.94, 30.88], [-19.52, 2.92, 44.61], [-20.44, 1.38, 42.4], [-18.63, 1.37, 41.26], [-19.54, 2.92, 40.13], [-20.45, 1.38, 37.89], [-19.54, 2.92, 35.62], [-18.63, 1.38, 34.56], [-20.45, 1.4, 33.29], [-19.55, 2.94, 31.98], [-18.63, 1.37, 31.0], [-16.79, 1.38, 44.61], [-17.72, 6.0, 42.4], [-15.9, 6.0, 41.26], [-16.81, 1.38, 40.13], [-17.73, 6.0, 37.89], [-16.82, 1.38, 35.62], [-15.9, 6.0, 34.57], [-17.71, 6.0, 33.3], [-16.79, 1.39, 32.02], [-15.91, 6.03, 30.96], [-14.07, 6.0, 44.61], [-14.99, 4.46, 42.4], [-13.18, 4.46, 41.26], [-14.09, 6.0, 40.13], [-15.0, 4.46, 37.89], [-14.09, 6.0, 35.62], [-13.18, 4.46, 34.57], [-15.0, 4.47, 33.29], [-14.08, 6.01, 32.0], [-13.16, 4.48, 31.02], [-16.79, 4.46, 44.61], [-17.72, 2.92, 42.4], [-15.9, 2.92, 41.26], [-16.81, 4.46, 40.13], [-17.73, 2.92, 37.89], [-16.82, 4.46, 35.62], [-15.91, 2.92, 34.57], [-17.73, 2.93, 33.29], [-16.81, 4.47, 31.99], [-15.87, 2.91, 31.01], [-14.07, 2.92, 44.61], [-14.99, 1.38, 42.4], [-13.18, 1.37, 41.26], [-14.09, 2.92, 40.13], [-15.0, 1.38, 37.89], [-14.09, 2.92, 35.62], [-13.18, 1.38, 34.57], [-14.98, 1.37, 33.3], [-14.09, 2.91, 32.0], [-13.18, 1.36, 30.92], [-11.34, 1.38, 44.61], [-12.27, 6.0, 42.4], [-10.45, 6.0, 41.26], [-11.36, 1.38, 40.13], [-12.28, 6.0, 37.89], [-11.37, 1.38, 35.62], [-10.46, 6.0, 34.57], [-12.27, 6.02, 33.29], [-11.36, 1.38, 32.02], [-10.46, 6.02, 30.93], [-8.62, 6.0, 44.61], [-9.54, 4.46, 42.4], [-7.73, 4.46, 41.26], [-8.64, 6.0, 40.13], [-9.55, 4.46, 37.89], [-8.64, 6.0, 35.62], [-7.73, 4.46, 34.57], [-9.56, 4.47, 33.29], [-8.65, 5.99, 32.06], [-7.77, 4.49, 30.97], [-11.34, 4.46, 44.61], [-12.27, 2.92, 42.4], [-10.45, 2.92, 41.26], [-11.36, 4.46, 40.13], [-12.28, 2.92, 37.89], [-11.37, 4.46, 35.62], [-10.46, 2.92, 34.57], [-12.29, 2.92, 33.29], [-11.37, 4.48, 32.0], [-10.48, 2.93, 31.02], [-8.62, 2.92, 44.61], [-9.54, 1.38, 42.4], [-7.73, 1.37, 41.26], [-8.64, 2.92, 40.13], [-9.55, 1.38, 37.89], [-8.64, 2.92, 35.62], [-7.73, 1.38, 34.57], [-9.55, 1.37, 33.3], [-8.65, 2.92, 31.96], [-7.74, 1.34, 30.99], [-5.89, 1.38, 44.61], [-6.82, 6.0, 42.4], [-5.0, 6.0, 41.26], [-5.91, 1.38, 40.13], [-6.83, 6.0, 37.89], [-5.92, 1.38, 35.62], [-5.01, 6.0, 34.57], [-6.82, 6.0, 33.29], [-5.92, 1.4, 32.03], [-5.02, 6.03, 30.98], [-3.17, 6.0, 44.61], [-4.1, 4.46, 42.4], [-2.28, 4.46, 41.26], [-3.19, 6.0, 40.13], [-4.1, 4.46, 37.89], [-3.19, 6.0, 35.62], [-2.28, 4.46, 34.56], [-4.1, 4.45, 33.28], [-3.21, 5.98, 32.03], [-2.27, 4.46, 30.95], [-5.89, 4.46, 44.61], [-6.82, 2.92, 42.4], [-5.0, 2.92, 41.26], [-5.91, 4.46, 40.13], [-6.83, 2.92, 37.89], [-5.92, 4.46, 35.62], [-5.01, 2.92, 34.56], [-6.82, 2.93, 33.27], [-5.93, 4.46, 31.94], [-4.97, 2.94, 30.91], [-3.17, 2.92, 44.61], [-4.1, 1.38, 42.4], [-2.28, 1.37, 41.26], [-3.19, 2.92, 40.13], [-4.1, 1.38, 37.89], [-3.19, 2.92, 35.62], [-2.28, 1.38, 34.57], [-4.1, 1.38, 33.28], [-3.18, 2.89, 32.0], [-2.28, 1.3, 30.97]], "relaxed_positions_A": [[-17.44, 0.49, 7.4], [-15.26, 1.73, 6.59], [-15.26, 3.06, 8.92], [-17.44, 4.61, 9.06], [-17.44, 0.02, 11.22], [-15.26, 1.57, 11.17], [-15.26, 3.08, 13.37], [-17.44, 4.62, 13.37], [-17.44, 0.0, 15.55], [-15.26, 1.54, 15.55], [-15.26, 3.08, 17.73], [-17.44, 4.62, 17.73], [-17.44, 0.0, 19.91], [-15.26, 1.54, 19.91], [-15.26, 3.08, 22.09], [-17.44, 4.62, 22.09], [-17.47, 6.13, 24.31], [-15.3, 1.54, 24.31], [-15.33, 3.08, 26.51], [-17.56, 4.59, 26.53], [-17.57, 6.08, 28.75], [-15.2, 1.51, 28.69], [-13.08, 0.49, 7.4], [-10.9, 1.73, 6.59], [-10.9, 3.06, 8.92], [-13.08, 4.61, 9.06], [-13.08, 0.02, 11.22], [-10.9, 1.57, 11.17], [-10.9, 3.08, 13.37], [-13.08, 4.62, 13.37], [-13.08, 0.0, 15.55], [-10.9, 1.54, 15.55], [-10.9, 3.08, 17.73], [-13.08, 4.62, 17.73], [-13.08, 0.0, 19.91], [-10.9, 1.54, 19.91], [-10.9, 3.08, 22.09], [-13.08, 4.62, 22.09], [-13.1, 6.18, 24.28], [-10.89, 1.53, 24.28], [-10.86, 3.11, 26.43], [-13.1, 4.57, 26.42], [-12.98, 5.89, 28.71], [-10.96, 1.6, 28.64], [-8.73, 0.49, 7.4], [-6.54, 1.73, 6.59], [-6.54, 3.06, 8.92], [-8.72, 4.61, 9.06], [-8.72, 0.02, 11.22], [-6.54, 1.57, 11.17], [-6.54, 3.08, 13.37], [-8.72, 4.62, 13.37], [-8.72, 0.0, 15.55], [-6.54, 1.54, 15.55], [-6.54, 3.08, 17.73], [-8.72, 4.62, 17.73], [-8.72, 0.0, 19.91], [-6.54, 1.54, 19.91], [-6.54, 3.08, 22.09], [-8.72, 4.62, 22.09], [-8.72, 6.13, 24.28], [-6.58, 1.55, 24.25], [-6.47, 3.05, 26.44], [-8.64, 4.62, 26.49], [-8.65, 6.08, 28.74], [-6.3, 1.66, 28.71], [-4.37, 0.49, 7.4], [-2.18, 1.73, 6.59], [-2.18, 3.06, 8.92], [-4.36, 4.61, 9.06], [-4.36, 0.02, 11.22], [-2.18, 1.57, 11.17], [-2.18, 3.08, 13.37], [-4.36, 4.62, 13.37], [-4.36, 0.0, 15.55], [-2.18, 1.54, 15.55], [-2.18, 3.08, 17.73], [-4.36, 4.62, 17.73], [-4.36, 0.0, 19.91], [-2.18, 1.54, 19.91], [-2.18, 3.08, 22.09], [-4.36, 4.62, 22.09], [-4.4, 0.06, 24.19], [-2.17, 1.47, 24.19], [-2.15, 3.2, 26.14], [-4.36, 4.63, 26.27], [-3.81, 5.08, 28.8], [-1.98, 2.68, 28.75], [-0.01, 0.49, 7.4], [-19.62, 1.73, 6.59], [-19.62, 3.06, 8.92], [-21.8, 4.61, 9.06], [-0.0, 0.02, 11.22], [-19.62, 1.57, 11.17], [-19.62, 3.08, 13.37], [-21.8, 4.62, 13.37], [0.0, 0.0, 15.55], [-19.62, 1.54, 15.55], [-19.62, 3.08, 17.73], [0.0, 4.62, 17.73], [-21.8, 0.0, 19.91], [-19.62, 1.54, 19.91], [-19.62, 3.08, 22.09], [-21.8, 4.62, 22.09], [-21.73, 0.08, 24.17], [-19.58, 1.6, 24.3], [-19.79, 3.07, 26.54], [-0.05, 4.75, 26.31], [-0.83, 5.44, 28.77], [-20.07, 1.45, 28.69], [-0.43, 1.38, 44.65], [-1.36, 6.0, 42.44], [-21.34, 6.0, 41.29], [-0.45, 1.38, 40.16], [-1.37, 6.0, 37.92], [-0.46, 1.38, 35.65], [-21.34, 6.01, 34.59], [-1.36, 5.99, 33.32], [-0.45, 1.4, 31.98], [-21.32, 6.01, 31.01], [-19.5, 6.0, 44.65], [-20.43, 4.46, 42.44], [-18.62, 4.46, 41.29], [-19.52, 6.0, 40.16], [-20.44, 4.46, 37.92], [-19.53, 6.0, 35.65], [-18.62, 4.46, 34.6], [-20.44, 4.46, 33.31], [-19.5, 6.01, 32.01], [-18.59, 4.47, 30.99], [-0.43, 4.46, 44.65], [-1.36, 2.92, 42.44], [-21.34, 2.92, 41.29], [-0.45, 4.46, 40.16], [-1.37, 2.92, 37.92], [-0.46, 4.46, 35.65], [-21.34, 2.92, 34.59], [-1.36, 2.92, 33.3], [-0.45, 4.47, 32.03], [-21.34, 2.96, 30.92], [-19.5, 2.92, 44.65], [-20.43, 1.38, 42.44], [-18.62, 1.37, 41.29], [-19.52, 2.92, 40.16], [-20.44, 1.38, 37.92], [-19.53, 2.92, 35.65], [-18.62, 1.38, 34.59], [-20.44, 1.4, 33.31], [-19.53, 2.93, 32.01], [-18.6, 1.38, 31.01], [-16.78, 1.38, 44.65], [-17.71, 6.0, 42.44], [-15.89, 6.0, 41.29], [-16.8, 1.38, 40.16], [-17.72, 6.0, 37.92], [-16.81, 1.38, 35.65], [-15.89, 6.0, 34.6], [-17.7, 6.01, 33.33], [-16.77, 1.39, 32.02], [-15.89, 6.01, 30.98], [-14.06, 6.0, 44.65], [-14.98, 4.46, 42.44], [-13.17, 4.46, 41.29], [-14.08, 6.0, 40.16], [-14.99, 4.46, 37.92], [-14.08, 6.0, 35.65], [-13.17, 4.46, 34.6], [-14.99, 4.47, 33.33], [-14.07, 6.01, 32.04], [-13.17, 4.47, 31.04], [-16.78, 4.46, 44.65], [-17.71, 2.92, 42.44], [-15.89, 2.92, 41.29], [-16.8, 4.46, 40.16], [-17.72, 2.92, 37.92], [-16.81, 4.46, 35.65], [-15.89, 2.92, 34.6], [-17.71, 2.93, 33.32], [-16.82, 4.48, 32.03], [-15.86, 2.95, 31.01], [-14.06, 2.92, 44.65], [-14.98, 1.38, 42.44], [-13.17, 1.37, 41.29], [-14.08, 2.92, 40.16], [-14.99, 1.38, 37.92], [-14.08, 2.92, 35.65], [-13.17, 1.38, 34.6], [-14.98, 1.38, 33.32], [-14.09, 2.91, 32.02], [-13.17, 1.36, 30.95], [-11.33, 1.38, 44.65], [-12.26, 6.0, 42.44], [-10.44, 6.0, 41.29], [-11.35, 1.38, 40.16], [-12.27, 6.0, 37.92], [-11.36, 1.38, 35.65], [-10.45, 6.0, 34.6], [-12.26, 6.01, 33.32], [-11.35, 1.38, 32.03], [-10.44, 6.0, 30.97], [-8.61, 6.0, 44.65], [-9.53, 4.46, 42.44], [-7.72, 4.46, 41.29], [-8.63, 6.0, 40.16], [-9.54, 4.46, 37.92], [-8.63, 6.0, 35.65], [-7.72, 4.46, 34.6], [-9.54, 4.47, 33.32], [-8.65, 5.98, 32.08], [-7.76, 4.48, 30.99], [-11.33, 4.46, 44.65], [-12.26, 2.92, 42.44], [-10.44, 2.92, 41.29], [-11.35, 4.46, 40.16], [-12.27, 2.92, 37.92], [-11.36, 4.46, 35.65], [-10.44, 2.92, 34.6], [-12.27, 2.91, 33.32], [-11.37, 4.47, 32.01], [-10.47, 2.93, 31.02], [-8.61, 2.92, 44.65], [-9.53, 1.38, 42.44], [-7.72, 1.37, 41.29], [-8.63, 2.92, 40.16], [-9.54, 1.38, 37.92], [-8.63, 2.92, 35.65], [-7.72, 1.38, 34.6], [-9.54, 1.37, 33.32], [-8.64, 2.91, 31.98], [-7.72, 1.33, 31.02], [-5.88, 1.38, 44.65], [-6.81, 6.0, 42.44], [-4.99, 6.0, 41.29], [-5.9, 1.38, 40.16], [-6.82, 6.0, 37.92], [-5.91, 1.38, 35.65], [-5.0, 6.0, 34.59], [-6.82, 6.0, 33.33], [-5.91, 1.4, 32.05], [-5.0, 6.02, 31.01], [-3.16, 6.0, 44.65], [-4.08, 4.46, 42.44], [-2.27, 4.46, 41.29], [-3.18, 6.0, 40.16], [-4.09, 4.46, 37.92], [-3.18, 6.0, 35.65], [-2.27, 4.46, 34.59], [-4.09, 4.45, 33.31], [-3.2, 5.98, 32.04], [-2.26, 4.47, 30.96], [-5.88, 4.46, 44.65], [-6.81, 2.92, 42.44], [-4.99, 2.92, 41.29], [-5.9, 4.46, 40.16], [-6.82, 2.92, 37.92], [-5.91, 4.46, 35.65], [-4.99, 2.92, 34.59], [-6.81, 2.92, 33.31], [-5.92, 4.45, 31.97], [-4.98, 2.92, 30.95], [-3.16, 2.92, 44.65], [-4.08, 1.38, 42.44], [-2.27, 1.37, 41.29], [-3.18, 2.92, 40.16], [-4.09, 1.38, 37.92], [-3.18, 2.92, 35.65], [-2.27, 1.38, 34.59], [-4.09, 1.38, 33.31], [-3.17, 2.9, 32.01], [-2.27, 1.32, 30.99]], "largest_force_eV_per_A": 0.034}, "notes_on_the_results": {"warnings": ["The joined cell has rearranged, moving an atom of Al in AlSb by 1.2 Å, and another search could end elsewhere."]}, "run_times": ["structure search with the learned potential PET-MAD and D3 (270 atoms): 325 s on 16 vCPUs (Intel Xeon).", "r²SCAN+rVV10 potentials and edges of a bulk crystal in our DFT code (2 atoms): 8 s on 16 vCPUs (AMD EPYC).", "HSE06 band edges of a bulk crystal in our DFT code (2 atoms): 15 s on 16 vCPUs (AMD EPYC).", "r²SCAN+rVV10 relaxation of a slab in our DFT code, 3 runs (270 atoms): 906 to 1,227 s each on 60 vCPUs (Intel Xeon).", "r²SCAN+rVV10 single point of a slab in our DFT code, 3 runs (270 atoms): 471 to 649 s each on 60 vCPUs (Intel Xeon).", "r²SCAN+rVV10 relaxation of a slab in our DFT code, 4 runs (110 to 160 atoms): 101 to 820 s each on 16 vCPUs (AMD EPYC, Intel Xeon).", "r²SCAN+rVV10 single point of a slab in our DFT code, 4 runs (110 to 160 atoms): 59 to 634 s each on 16 vCPUs (Intel Xeon)."]}